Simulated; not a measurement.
{"subject": "Diffusion of P along the coincidence interface of Mo(001) with TiN(001)", "series": ["Solutes and the host's own atoms diffusing along the coincidence interface of Mo(001) with TiN(001), in which the moving element changes", "Diffusion of P along interfaces of Mo (bcc), in which the liner or cap changes"], "method": "Plane-wave PAW r²SCAN, at a cutoff of 510 eV, with no spin–orbit coupling, zero-point energy, tunnelling or entropy. The periodic cell has 146 sites and one defect, 8.9 Å from its images. Its size is fixed, as are the atoms at its second interface, 15.0 Å away through the Mo and 8.6 Å on the other side. The perfect crystal's cell has 128 sites, and meshes that are about as dense. A learned potential proposed the defect's forms and the hops between them, some of several atoms at once, from 4.5 Å into the Mo, where heights are negative, to 1.0 Å beyond the interface. The guest wasn't tried on the sites of the TiN or inside that, where it may lie lower. An optimiser of ours then relaxed on r²SCAN's forces the forms that might be lowest, and the forms and saddles of the lowest routes, aiming at 0.03 eV/Å, on 5 k-points and with a Gaussian smearing of 0.25 eV. Those runs had no spin. It passed by those of the host's hops that the potential, corrected by the case's DFT results, put about 0.3 eV or more under their route's top. Hops in which atoms pass from site to site in a ring round the cell were left out. Each relaxed hop was traced from end to end, in steps that move no atom by more than about 1 Å, so a short one may have no points but its ends and its top. No frequencies were calculated. Each energy is a single point on 33 k-points, with a search for lower electronic states, extrapolated from a smearing of 0.15 eV. There the program solves a few k-points and interpolates to the rest, and the search's trials take a coarser mesh. The other methods are such single points on r²SCAN's deciding structures, on 33 k-points, scaled to their own volume of Mo: PBEsol (480 eV, lengths × 0.9932) and RPBE (480 eV, lengths × 1.008). Lengths, charges and moments are r²SCAN's. A route is a chain of hops that carries P on without end, at least partly along the named direction, and its migration barrier is its highest point over that defect's lowest form. A guest and its vacancy or extra atom travel together, within about half the cell's width, so routes on which they part are left out. Each activation energy counts from the lowest state in its own cell, so where the interface binds the mover it can have a higher one than the crystal and still carry more. An activation energy adds the cost of forming that defect from the lowest state of P in the same cell, with the host's atoms taken from or given to the perfect crystal.", "known_errors": "In random cases without a gap, a second search, twice as hard and on another potential, changed the easiest direction's value by 0.03 eV on average (2% of the mean value), and by over 0.1 eV in 4 of 32, and the other direction's by 0.02 eV on average (1% of the mean value), and by over 0.1 eV in 3 of 32. In tests, mostly of metals' grain boundaries, a new search in a cell of about twice the area changed the easiest direction's value by 0.15 eV on average (8% of the mean value), and by over 0.1 eV in 7 of 12, and the other direction's by 0.13 eV on average (6% of the mean value), and by over 0.1 eV in 3 of 11. One ordered boundary or interface at 0 K isn't a real one, which is more disordered and has many routes.", "lab_check": "This sort missed its lab check, of activation energies along wires' interfaces. Differences between liners or caps were off by 0.39 eV, or 128% of their measured size. Real liners and caps are often amorphous, and ours are crystals.", "clean_interface": {"method": "r²SCAN", "surface_cells_of_wire_and_partner": [8, 9], "angle_between_their_shortest_lattice_vectors_deg": 45.0, "wire_strain_percent": 0, "partner_principal_strains_percent": [-0.7, -0.7], "wire_thickness_A": 15.0, "partner_thickness_A": 8.7, "wire_atoms_in_a_full_layer": 8, "wire_atoms_added_at_the_interface": 2, "wires_outer_layers": [{"atoms": 10, "spacing_from_the_partners_first_layer_A": 2.23}], "pairs_across_the_interface": {"Mo-N": {"shortest_A": 2.03, "within_2.7_A": {"pairs_per_nm2": 11.3, "mean_A": 2.19}}, "Mo-Ti": {"shortest_A": 2.56, "within_3.77_A": {"pairs_per_nm2": 46.6, "mean_A": 3.04}}}, "work_of_separation_J_m2": 2.38, "parted_face": "The faces keep the interface's own arrangement or number of atoms, so they aren't both perfect.", "work_of_adhesion_against_a_perfect_face_J_m2": 2.26, "work_of_parting_one_layer_within_the_wire_J_m2": 4.89, "found_by": "learned potentials' searches over translations and the number of the wire's atoms, with the lowest forms relaxed in r²SCAN. The orientation and termination were chosen, and the interface was kept sharp."}, "in_the_perfect_crystal": [{"defect": "P on a site", "searched": {"PET-MAD": {"starts": 5, "forms": 1}, "r²SCAN": {"forms": 1}}, "forms": [{"form": "A", "P": {"neighbours_A": {"Mo": [2.72, 2.72, 2.72, 2.72, 2.72, 2.72, 2.72, 2.72, 3.14, 3.14, 3.14, 3.14, 3.14, 3.14]}, "next_atom_beyond_those_A": 4.45, "Voronoi_volume_A3": 15.5, "from_the_nearest_Mo_site_A": 0.0, "Bader_charge_e": -1.04}, "over_the_lowest_form_eV": {"r²SCAN": 0.0}}], "lowest_form_over_the_lowest_state_of_P_here_eV": {"r²SCAN": 0.0, "PBEsol": 0.0, "RPBE": 0.0}}, {"defect": "P in place of Mo, with one Mo vacancy", "searched": {"PET-MAD": {"starts": 25, "forms": 6, "paths": 16}, "r²SCAN": {"forms": 2, "paths": 2}}, "forms": [{"form": "A", "P": {"neighbours_A": {"Mo": [2.65, 2.65, 2.66, 2.78, 2.78, 2.79, 2.88, 2.99, 2.99, 3.0, 3.25, 3.25, 3.25]}, "next_atom_beyond_those_A": 4.29, "Voronoi_volume_A3": 17.2, "from_the_nearest_Mo_site_A": 0.19, "Bader_charge_e": -0.99}, "emptiest_Mo_site_before_it_was_emptied": {"neighbours_A": {"Mo": [2.73, 2.73, 2.73, 2.73, 2.73, 2.73, 2.73, 2.73, 3.15, 3.15, 3.15, 3.15, 3.15, 3.15]}, "next_atom_beyond_those_A": 4.46, "Voronoi_volume_A3": 15.6}, "nearest_atom_to_that_site_now_A": 2.54, "P_to_that_A": 2.54, "over_the_lowest_form_eV": {"r²SCAN": 0.0}}, {"form": "B", "P": {"neighbours_A": {"Mo": [2.66, 2.66, 2.66, 2.66, 2.76, 2.76, 2.77, 2.77, 3.12, 3.13, 3.13, 3.13, 3.23]}, "next_atom_beyond_those_A": 4.37, "Voronoi_volume_A3": 15.7, "from_the_nearest_Mo_site_A": 0.08, "Bader_charge_e": -1.08}, "emptiest_Mo_site_before_it_was_emptied": {"neighbours_A": {"Mo": [2.73, 2.73, 2.73, 2.73, 2.73, 2.73, 2.73, 2.73, 3.15, 3.15, 3.15, 3.15, 3.15, 3.15]}, "next_atom_beyond_those_A": 4.46, "Voronoi_volume_A3": 15.6}, "nearest_atom_to_that_site_now_A": 2.7, "P_to_that_A": 3.07, "over_the_lowest_form_eV": {"r²SCAN": 0.15}}], "lowest_form_over_the_lowest_state_of_P_here_eV": {"r²SCAN": 2.67, "PBEsol": 2.69, "RPBE": 2.44}, "main_hops": [{"hop": 1, "between_forms": ["A", "A"], "atoms_that_move_A": [["P", 2.36]], "P_at_the_top": {"neighbours_A": {"Mo": [2.58, 2.58, 2.58, 2.58, 2.58, 2.59]}, "next_atom_beyond_those_A": 3.43, "Voronoi_volume_A3": 18.7, "Bader_charge_e": -0.85}, "top_over_its_two_ends_eV": {"r²SCAN": [0.28, 0.28]}, "top_over_the_lowest_form_eV": {"r²SCAN": 0.28}}, {"hop": 2, "between_forms": ["A", "B"], "atoms_that_move_A": [["Mo", 2.67]], "Mo_at_the_top": {"neighbours_A": {"Mo": [2.62, 2.62, 2.72, 2.73, 2.74], "P": [2.62]}, "next_atom_beyond_those_A": 3.14, "Voronoi_volume_A3": 19.2, "Bader_charge_e": 0.23}, "top_over_its_two_ends_eV": {"r²SCAN": [1.37, 1.22]}, "top_over_the_lowest_form_eV": {"r²SCAN": 1.37}}], "lowest_route_in_any_direction": {"hops_in_a_repeat": 5, "repeat_A": 2.74, "highest_hop": 2, "migration_barrier_eV": {"r²SCAN": 1.37, "PBEsol": 1.21, "RPBE": 1.18}}}, {"defect": "P as an interstitial, or on a site beside an interstitial Mo atom", "searched": {"PET-MAD": {"starts": 39, "forms": 2, "paths": 25}, "r²SCAN": {"forms": 1, "paths": 1}}, "forms": [{"form": "A", "P": {"neighbours_A": {"Mo": [2.16, 2.16, 2.31, 2.31, 2.31, 2.31]}, "next_atom_beyond_those_A": 3.55, "Voronoi_volume_A3": 11.5, "from_the_nearest_Mo_site_A": 1.58, "Bader_charge_e": -1.06}, "over_the_lowest_form_eV": {"r²SCAN": 0.0}}], "lowest_form_over_the_lowest_state_of_P_here_eV": {"r²SCAN": 3.84, "PBEsol": 4.05, "RPBE": 3.55}, "main_hops": [{"hop": 1, "between_forms": ["A", "A"], "atoms_that_move_A": [["P", 1.57]], "P_at_the_top": {"neighbours_A": {"Mo": [2.19, 2.2, 2.2, 2.21, 2.74, 2.77, 2.77, 2.82]}, "next_atom_beyond_those_A": 3.64, "Voronoi_volume_A3": 12.1, "Bader_charge_e": -0.94}, "top_over_its_two_ends_eV": {"r²SCAN": [0.38, 0.38]}, "top_over_the_lowest_form_eV": {"r²SCAN": 0.38}}], "lowest_route_in_any_direction": {"hops_in_a_repeat": 2, "repeat_A": 3.15, "highest_hop": 1, "migration_barrier_eV": {"r²SCAN": 0.38, "PBEsol": 0.3, "RPBE": 0.31}}}], "at_the_interface": [{"defect": "P on a site", "searched": {"PET-MAD": {"starts": 29, "forms": 13}, "r²SCAN": {"forms": 1}}, "forms": [{"form": "A", "P": {"height_A": -1.82, "neighbours_A": {"Ti": [2.55], "Mo": [2.59, 2.59, 2.59, 2.59, 2.68, 2.69, 2.69, 2.7, 2.72]}, "next_atom_beyond_those_A": 3.53, "Voronoi_volume_A3": 13.9, "from_the_nearest_Mo_site_A": 0.01, "Bader_charge_e": -1.33}, "over_the_lowest_form_eV": {"r²SCAN": 0.0}}], "lowest_form_over_the_lowest_state_of_P_here_eV": {"r²SCAN": 0.0, "PBEsol": 0.0, "RPBE": 0.0}}, {"defect": "P in place of Mo, with one Mo vacancy", "searched": {"PET-MAD": {"starts": 197, "forms": 210, "paths": 365}, "r²SCAN": {"forms": 20, "paths": 12, "further_tops_looked_at": 3}}, "forms": [{"form": "A", "P": {"height_A": -1.73, "neighbours_A": {"Mo": [2.46, 2.46, 2.55, 2.56, 2.56, 2.56, 2.82, 3.1], "Ti": [2.84], "N": [3.2]}, "next_atom_beyond_those_A": 3.65, "Voronoi_volume_A3": 15.3, "from_the_nearest_Mo_site_A": 0.81, "Bader_charge_e": -1.15}, "emptiest_Mo_site_before_it_was_emptied": {"height_A": -1.83, "neighbours_A": {"Ti": [2.56], "Mo": [2.6, 2.61, 2.61, 2.61, 2.74, 2.86, 2.86, 2.86, 2.86]}, "next_atom_beyond_those_A": 3.54, "Voronoi_volume_A3": 15.3}, "nearest_atom_to_that_site_now_A": 2.44, "P_to_that_A": 3.4, "over_the_lowest_form_eV": {"r²SCAN": 0.0}}, {"form": "B", "P": {"height_A": -1.81, "neighbours_A": {"Mo": [2.47, 2.51, 2.51, 2.57, 2.57, 2.64, 2.73, 2.77, 2.78], "Ti": [2.63]}, "next_atom_beyond_those_A": 3.51, "Voronoi_volume_A3": 13.6, "from_the_nearest_Mo_site_A": 0.03, "Bader_charge_e": -1.26}, "emptiest_Mo_site_before_it_was_emptied": {"height_A": -0.82, "neighbours_A": {"N": [2.04]}, "next_atom_beyond_those_A": 2.52, "Voronoi_volume_A3": 15.1}, "nearest_atom_to_that_site_now_A": 1.81, "P_to_that_A": 4.74, "host_atoms_well_off_their_sites": 1, "over_the_lowest_form_eV": {"r²SCAN": 0.05}}, {"form": "C", "P": {"height_A": -1.8, "neighbours_A": {"Mo": [2.48, 2.51, 2.53, 2.56, 2.57, 2.65, 2.73, 2.78, 2.78], "Ti": [2.61]}, "next_atom_beyond_those_A": 3.5, "Voronoi_volume_A3": 13.6, "from_the_nearest_Mo_site_A": 0.03, "Bader_charge_e": -1.26}, "emptiest_Mo_site_before_it_was_emptied": {"height_A": -0.82, "neighbours_A": {"N": [2.03]}, "next_atom_beyond_those_A": 2.51, "Voronoi_volume_A3": 15.1}, "nearest_atom_to_that_site_now_A": 1.8, "P_to_that_A": 4.74, "host_atoms_well_off_their_sites": 1, "over_the_lowest_form_eV": {"r²SCAN": 0.1}}, {"form": "D", "P": {"height_A": -1.78, "neighbours_A": {"Mo": [2.56, 2.56, 2.59, 2.6, 2.6, 2.6, 2.74, 2.85], "Ti": [2.63]}, "next_atom_beyond_those_A": 3.53, "Voronoi_volume_A3": 15.4, "from_the_nearest_Mo_site_A": 0.08, "Bader_charge_e": -1.25}, "emptiest_Mo_site_before_it_was_emptied": {"height_A": -1.19, "neighbours_A": {"N": [2.32], "Mo": [2.6, 2.6, 2.67, 2.67, 2.86], "Ti": [2.77]}, "next_atom_beyond_those_A": 3.14, "Voronoi_volume_A3": 16.3}, "nearest_atom_to_that_site_now_A": 2.43, "P_to_that_A": 2.78, "over_the_lowest_form_eV": {"r²SCAN": 0.8}}], "lowest_form_over_the_lowest_state_of_P_here_eV": {"r²SCAN": 0.64, "PBEsol": 0.8, "RPBE": 0.52}, "main_hops": [{"hop": 1, "between_forms": ["D", "A"], "atoms_that_move_A": [["P", 3.33]], "P_at_the_top": {"height_A": -1.23, "neighbours_A": {"Mo": [2.31, 2.5, 2.65], "Ti": [2.49], "N": [2.65]}, "next_atom_beyond_those_A": 2.99, "Voronoi_volume_A3": 18.3, "Bader_charge_e": -0.92}, "top_over_its_two_ends_eV": {"r²SCAN": [1.7, 2.5]}, "top_over_the_lowest_form_eV": {"r²SCAN": 2.5}}], "lowest_route_along_[010]": {"hops_in_a_repeat": 18, "repeat_A": {"[010]": 6.3, "[-100]": 6.3}, "highest_hop": 1, "migration_barrier_eV": {"r²SCAN": 2.5, "PBEsol": 2.5, "RPBE": 2.34}}, "lowest_route_along_[-100]": {"hops_in_a_repeat": 18, "repeat_A": {"[010]": 6.3, "[-100]": 6.3}, "highest_hop": 1, "migration_barrier_eV": {"r²SCAN": 2.5, "PBEsol": 2.5, "RPBE": 2.34}}}, {"defect": "P as an interstitial, or on a site beside an interstitial Mo atom", "searched": {"PET-MAD": {"starts": 257, "forms": 96, "paths": 810}, "r²SCAN": {"forms": 12, "paths": 9, "further_tops_looked_at": 17}}, "forms": [{"form": "A", "P": {"height_A": -1.89, "neighbours_A": {"Mo": [2.41, 2.41, 2.44, 2.53, 2.53, 2.6, 2.6, 2.71, 2.72], "Ti": [2.95]}, "next_atom_beyond_those_A": 3.65, "Voronoi_volume_A3": 12.8, "from_the_nearest_Mo_site_A": 0.14, "Bader_charge_e": -1.27}, "Mo_atom_farthest_off_a_site": {"height_A": -2.3, "neighbours_A": {"Mo": [2.47, 2.55, 2.55, 2.6, 2.73, 2.74, 2.82, 2.91]}, "next_atom_beyond_those_A": 3.17, "Voronoi_volume_A3": 15.8, "from_the_nearest_Mo_site_A": 1.6}, "P_to_that_A": 4.17, "host_atoms_well_off_their_sites": 4, "over_the_lowest_form_eV": {"r²SCAN": 0.0}}, {"form": "B", "P": {"height_A": -0.9, "neighbours_A": {"Ti": [2.34, 2.77], "Mo": [2.38, 2.38, 2.43, 2.43, 2.56, 2.57], "N": [2.78, 2.79]}, "next_atom_beyond_those_A": 3.39, "Voronoi_volume_A3": 12.4, "from_the_nearest_Mo_site_A": 2.01, "Bader_charge_e": -1.17}, "over_the_lowest_form_eV": {"r²SCAN": 0.71}}, {"form": "C", "P": {"height_A": -1.82, "neighbours_A": {"Mo": [2.33, 2.36, 2.58, 2.59, 2.63, 2.64, 2.75]}, "next_atom_beyond_those_A": 3.07, "Voronoi_volume_A3": 15.3, "from_the_nearest_Mo_site_A": 0.42, "Bader_charge_e": -1.08}, "Mo_atom_farthest_off_a_site": {"height_A": -0.74, "neighbours_A": {"P": [2.33], "N": [2.35, 2.37], "Ti": [2.5, 2.64], "Mo": [2.54, 2.61, 2.63]}, "next_atom_beyond_those_A": 3.08, "Voronoi_volume_A3": 13.7, "from_the_nearest_Mo_site_A": 1.97}, "P_to_that_A": 2.33, "host_atoms_well_off_their_sites": 1, "over_the_lowest_form_eV": {"r²SCAN": 1.37}}], "lowest_form_over_the_lowest_state_of_P_here_eV": {"r²SCAN": 1.11, "PBEsol": 0.91, "RPBE": 0.94}, "main_hops": [{"hop": 1, "between_forms": ["B", "C"], "atoms_that_move_A": [["Mo", 2.08], ["P", 2.05]], "P_at_the_top": {"height_A": -0.93, "neighbours_A": {"Mo": [2.38, 2.42, 2.42, 2.43], "Ti": [2.53, 2.65], "N": [2.74, 2.76]}, "next_atom_beyond_those_A": 3.11, "Voronoi_volume_A3": 14.4, "Bader_charge_e": -1.02}, "top_over_its_two_ends_eV": {"r²SCAN": [1.37, 0.71]}, "top_over_the_lowest_form_eV": {"r²SCAN": 2.08}}], "lowest_route_along_[010]": {"hops_in_a_repeat": 9, "repeat_A": {"[010]": 6.3, "[-100]": 6.3}, "highest_hop": 1, "migration_barrier_eV": {"r²SCAN": 2.08, "PBEsol": 2.5, "RPBE": 2.05}}, "lowest_route_along_[-100]": {"hops_in_a_repeat": 9, "repeat_A": {"[010]": 6.3, "[-100]": 6.3}, "highest_hop": 1, "migration_barrier_eV": {"r²SCAN": 2.08, "PBEsol": 2.5, "RPBE": 2.05}}}], "result": {"in the perfect crystal": {"carried_in_r²SCAN_by": "P in place of Mo, with one Mo vacancy", "activation_energy_eV": {"r²SCAN": 4.04, "PBEsol": 3.91, "RPBE": 3.62}}, "along [010]": {"carried_in_r²SCAN_by": "P in place of Mo, with one Mo vacancy", "activation_energy_eV": {"r²SCAN": 3.14, "PBEsol": 3.3, "RPBE": 2.86}}, "along [-100]": {"carried_in_r²SCAN_by": "P in place of Mo, with one Mo vacancy", "activation_energy_eV": {"r²SCAN": 3.14, "PBEsol": 3.3, "RPBE": 2.86}}, "segregation_energy_eV_negative_if_bound": {"r²SCAN": -2.61, "PBEsol": -2.44, "RPBE": -2.41}, "easiest_top_over_the_lowest_state_in_the_perfect_crystal_eV": {"r²SCAN": 0.53, "PBEsol": 0.85, "RPBE": 0.45}, "easiest_direction_less_the_perfect_crystal_eV": {"r²SCAN": -0.9, "PBEsol": -0.61, "RPBE": -0.76}, "agreement": "The methods agree on the sign. In r²SCAN, PBEsol and RPBE the activation energy is lower along the interface. They span 0.29 eV, or 32% of the largest.", "with_the_segregation_energy_counted": {"about": "That difference plus the segregation energy is the change in the activation energy of the flux of P, while it's dilute and in equilibrium with the perfect crystal. A strongly bound one soon fills its sites, and then gains less.", "easiest_direction_less_the_perfect_crystal_eV": {"r²SCAN": -3.51, "PBEsol": -3.05, "RPBE": -3.17}, "agreement": "The methods agree on the sign. In r²SCAN, PBEsol and RPBE that flux has a lower activation energy along the interface. They span 0.46 eV, or 13% of the largest."}, "log10_rates": {"about": "The common logarithm of (kT/h) exp(−E/kT), per second, with that activation energy as E. The prefactor is assumed, and entropies and correlation are left out, so it may be off by a few powers of ten.", "at_100_C": {"easiest direction": {"r²SCAN": -29.5, "PBEsol": -31.7, "RPBE": -25.7, "spread": 6.0}, "perfect crystal": {"r²SCAN": -41.7, "PBEsol": -39.9, "RPBE": -36.0, "spread": 5.7}}, "at_400_C": {"easiest direction": {"r²SCAN": -10.4, "PBEsol": -11.6, "RPBE": -8.3, "spread": 3.3}, "perfect crystal": {"r²SCAN": -17.1, "PBEsol": -16.1, "RPBE": -14.0, "spread": 3.1}}}}, "structures": {"of": "P in place of Mo, with one Mo vacancy, at the interface, relaxed in r²SCAN", "cell_A": [[6.3013, 6.3013, 0.0], [-6.3013, 6.3013, 0.0], [-0.3913, -0.3913, 23.6406]], "interface_at_z_A": 11.82, "symbols": "Ti N Ti N Ti N Ti N Ti N Ti N Ti N Ti N Ti N Mo Mo Mo Mo Mo Mo Mo Mo Ti N Ti N Ti N Ti N Ti N Ti N Ti N Ti N Ti N Ti N Ti N Ti N Ti N Ti N Ti N Ti N Ti N Ti N Ti N Ti N Ti N Ti N Ti N Ti N Ti N Ti N Ti N Mo Mo Mo Mo Mo Mo Mo Mo Mo Mo Mo Mo Mo Mo Mo Mo Mo Mo Mo Mo Mo Mo Mo Mo Mo Mo Mo Mo Mo Mo Mo Mo Mo Mo Mo Mo Mo Mo Mo Mo Mo Mo Mo Mo Mo Mo Mo Mo Mo Mo Mo Mo Mo Mo Mo Mo Mo Mo Mo Mo Mo Mo Mo Mo P", "lowest_form_A": [[6.43, -4.07, 19.22], [6.33, -6.25, 19.46], [2.11, 0.07, 19.35], [2.19, -2.01, 19.34], [4.27, -2.09, 19.35], [4.25, -4.17, 19.46], [10.57, 0.07, 19.35], [10.54, -2.02, 19.36], [6.41, 4.2, 19.25], [6.34, 2.15, 19.35], [8.4, 2.21, 19.25], [8.48, 0.04, 19.36], [8.42, -2.08, 19.26], [2.19, 2.15, 19.35], [4.27, 2.18, 19.27], [4.27, 0.07, 19.15], [6.38, 0.07, 19.27], [6.35, -2.0, 19.35], [5.86, 5.15, 21.56], [5.78, -4.72, 21.58], [9.35, 1.66, 21.56], [2.71, -1.48, 21.5], [2.71, 1.81, 21.5], [9.28, -1.22, 21.51], [6.01, -1.49, 21.5], [6.02, 1.83, 21.51], [6.35, 2.16, 12.89], [6.34, 0.04, 12.75], [8.37, 0.14, 13.0], [8.44, -2.04, 13.02], [4.3, 4.22, 12.96], [4.22, 2.16, 12.77], [4.31, 0.11, 12.95], [4.22, -2.05, 12.99], [6.33, -2.1, 12.96], [6.32, -4.14, 12.87], [8.4, -4.14, 12.97], [2.13, 0.06, 13.02], [2.07, -2.12, 13.0], [8.41, 2.16, 12.99], [4.18, -4.14, 12.84], [10.52, 0.07, 13.0], [6.33, -6.18, 12.95], [6.34, 4.28, 12.77], [6.34, 0.06, 15.01], [6.34, -2.04, 15.06], [8.44, -2.04, 15.05], [2.14, 2.16, 15.06], [4.23, 2.16, 15.01], [4.24, 0.05, 15.02], [4.23, -2.06, 15.01], [4.23, -4.14, 15.06], [6.33, -4.14, 15.1], [0.03, 0.06, 15.07], [2.14, 0.06, 15.03], [2.13, -2.04, 15.07], [8.44, 2.16, 15.11], [8.44, 0.06, 15.07], [10.53, 0.08, 15.03], [10.54, -2.03, 15.05], [6.34, 4.26, 15.03], [6.33, 2.16, 14.99], [6.33, -2.02, 17.19], [6.35, -4.14, 17.18], [2.17, 2.14, 17.19], [2.14, 0.06, 17.2], [4.24, 0.05, 17.19], [4.25, -2.05, 17.19], [4.25, -4.16, 17.26], [10.55, 0.07, 17.21], [6.33, -6.24, 17.24], [6.35, 4.26, 17.17], [2.17, -2.02, 17.19], [8.45, 2.16, 17.2], [8.48, 0.06, 17.2], [8.45, -2.04, 17.18], [10.55, -2.01, 17.2], [4.25, 2.17, 17.16], [6.33, 2.15, 17.15], [6.35, 0.06, 17.17], [1.28, 0.19, 23.03], [7.56, -2.96, 23.0], [4.41, -2.94, 23.04], [4.4, 0.19, 22.95], [4.41, 3.33, 23.0], [10.7, 0.19, 23.18], [7.54, 0.2, 23.0], [7.55, 3.33, 23.01], [3.25, 2.16, 0.99], [9.53, -1.0, 1.0], [6.39, -0.98, 0.99], [6.38, 2.15, 1.0], [6.4, 5.29, 1.01], [6.4, -4.13, 1.0], [9.52, 2.17, 1.01], [3.24, -0.98, 1.0], [4.82, 3.73, 2.55], [11.13, 0.58, 2.59], [7.97, 0.58, 2.55], [7.97, 3.73, 2.56], [1.68, 0.58, 2.55], [7.98, -2.57, 2.54], [4.82, -2.56, 2.55], [4.83, 0.58, 2.53], [9.55, 2.16, 4.16], [3.26, -0.99, 4.18], [6.42, 5.3, 4.16], [6.42, -4.14, 4.13], [6.41, -0.98, 4.16], [6.41, 2.16, 4.19], [3.27, 2.16, 4.15], [9.56, -1.0, 4.18], [4.84, -2.55, 5.69], [4.86, 0.59, 5.73], [1.71, 0.57, 5.69], [8.01, -2.55, 5.69], [8.0, 0.59, 5.74], [8.0, 3.73, 5.74], [4.86, 3.73, 5.74], [11.14, 0.56, 5.7], [6.44, -0.93, 7.31], [6.45, 2.16, 7.4], [3.34, 2.16, 7.31], [9.57, -0.99, 7.37], [9.56, 2.16, 7.28], [3.27, -1.0, 7.38], [6.44, 5.24, 7.31], [6.46, -4.14, 7.18], [8.11, 0.57, 8.97], [8.11, 3.74, 8.97], [4.82, 3.75, 8.94], [11.31, 0.67, 8.72], [5.01, -2.65, 8.71], [4.83, 0.57, 8.94], [1.6, 0.69, 8.74], [7.9, -2.67, 8.74], [2.29, -0.1, 11.0], [6.35, 4.96, 10.61], [6.52, -4.15, 10.58], [6.35, -0.64, 10.61], [3.6, 2.16, 10.64], [10.38, -0.06, 10.98], [4.08, -1.93, 10.97], [8.59, -1.89, 11.0], [9.76, 2.16, 10.09]], "top_of_the_easiest_route_A": [[6.43, -4.07, 19.22], [6.33, -6.25, 19.46], [2.11, 0.07, 19.35], [2.19, -2.01, 19.34], [4.27, -2.09, 19.35], [4.25, -4.17, 19.46], [10.57, 0.07, 19.35], [10.54, -2.02, 19.36], [6.41, 4.2, 19.25], [6.34, 2.15, 19.35], [8.4, 2.21, 19.25], [8.48, 0.04, 19.36], [8.42, -2.08, 19.26], [2.19, 2.15, 19.35], [4.27, 2.18, 19.27], [4.27, 0.07, 19.15], [6.38, 0.07, 19.27], [6.35, -2.0, 19.35], [5.86, 5.15, 21.56], [5.78, -4.72, 21.58], [9.35, 1.66, 21.56], [2.71, -1.48, 21.5], [2.71, 1.81, 21.5], [9.28, -1.22, 21.51], [6.01, -1.49, 21.5], [6.02, 1.83, 21.51], [6.36, 2.16, 12.64], [6.34, 0.03, 12.75], [8.39, 0.12, 13.01], [8.43, -2.05, 13.01], [4.29, 4.21, 12.97], [4.23, 2.15, 12.77], [4.29, 0.06, 12.92], [4.21, -2.08, 12.98], [6.31, -2.11, 12.94], [6.33, -4.15, 12.86], [8.4, -4.15, 12.96], [2.13, 0.04, 13.01], [2.08, -2.16, 13.02], [8.43, 2.11, 13.12], [4.2, -4.16, 12.96], [10.53, 0.07, 12.99], [6.33, -6.19, 12.96], [6.33, 4.27, 12.88], [6.33, 0.06, 15.01], [6.33, -2.04, 15.05], [8.44, -2.06, 15.05], [2.15, 2.15, 15.05], [4.26, 2.15, 15.01], [4.24, 0.04, 15.0], [4.24, -2.06, 15.02], [4.24, -4.15, 15.07], [6.34, -4.15, 15.1], [0.04, 0.04, 15.07], [2.14, 0.06, 15.02], [2.14, -2.05, 15.09], [8.42, 2.15, 15.14], [8.44, 0.04, 15.08], [10.54, 0.06, 15.04], [10.54, -2.04, 15.05], [6.33, 4.23, 15.06], [6.33, 2.15, 15.02], [6.33, -2.02, 17.19], [6.35, -4.15, 17.18], [2.17, 2.13, 17.19], [2.14, 0.06, 17.2], [4.24, 0.05, 17.18], [4.25, -2.06, 17.2], [4.25, -4.16, 17.25], [10.56, 0.06, 17.22], [6.33, -6.25, 17.24], [6.35, 4.26, 17.18], [2.17, -2.02, 17.19], [8.45, 2.15, 17.22], [8.48, 0.05, 17.2], [8.45, -2.05, 17.18], [10.55, -2.02, 17.2], [4.25, 2.16, 17.16], [6.33, 2.14, 17.2], [6.36, 0.06, 17.17], [1.27, 0.2, 23.03], [7.56, -2.94, 23.0], [4.41, -2.93, 23.03], [4.4, 0.2, 22.95], [4.41, 3.34, 23.0], [10.7, 0.2, 23.18], [7.53, 0.21, 22.99], [7.55, 3.34, 23.0], [3.24, 2.18, 0.98], [9.52, -0.99, 1.0], [6.38, -0.96, 0.98], [6.38, 2.17, 0.99], [6.39, 5.31, 1.0], [6.4, -4.11, 1.0], [9.52, 2.19, 1.0], [3.24, -0.96, 0.99], [4.82, 3.75, 2.54], [11.12, 0.61, 2.59], [7.97, 0.61, 2.54], [7.97, 3.76, 2.54], [1.68, 0.61, 2.54], [7.97, -2.54, 2.54], [4.82, -2.53, 2.54], [4.82, 0.61, 2.52], [9.55, 2.19, 4.15], [3.26, -0.96, 4.15], [6.4, 5.34, 4.15], [6.41, -4.11, 4.13], [6.41, -0.95, 4.15], [6.41, 2.19, 4.17], [3.27, 2.19, 4.15], [9.55, -0.96, 4.17], [4.84, -2.52, 5.68], [4.85, 0.63, 5.72], [1.7, 0.62, 5.68], [8.01, -2.51, 5.7], [8.0, 0.62, 5.73], [7.99, 3.78, 5.68], [4.84, 3.77, 5.72], [11.13, 0.61, 5.7], [6.45, -0.89, 7.33], [6.42, 2.2, 7.33], [3.32, 2.21, 7.3], [9.58, -0.94, 7.39], [9.57, 2.2, 7.26], [3.31, -0.92, 7.3], [6.42, 5.32, 7.29], [6.43, -4.09, 7.2], [8.06, 0.64, 8.97], [8.1, 3.84, 8.75], [4.81, 3.79, 8.9], [11.29, 0.74, 8.78], [4.97, -2.58, 8.74], [4.81, 0.61, 8.92], [1.59, 0.73, 8.74], [7.9, -2.65, 8.75], [2.29, -0.1, 10.99], [6.37, 4.78, 10.74], [6.43, -4.12, 10.54], [6.31, -0.63, 10.61], [3.62, 2.18, 10.63], [10.45, -0.1, 10.94], [3.92, -2.06, 10.92], [8.59, -1.86, 10.99], [7.73, 2.51, 10.59]]}, "run_times": ["search for forms and paths on the learned potential PET-MAD, 33 runs (127 to 147 atoms): 2 to 561 s each on 8 vCPUs (AMD EPYC, AMD EPYC 9755, Intel Xeon).", "search for forms and paths on the learned potential PET-MAD, 3 runs (145 to 147 atoms): 17 to 6,503 s each on 16 vCPUs (AMD EPYC, AMD EPYC 9755).", "force constants on the learned potential PET-MAD, from which DFT's optimiser starts, 21 runs (145 to 147 atoms): 34 to 240 s each on 8 vCPUs (AMD EPYC, AMD EPYC 9755, Intel Xeon).", "r²SCAN relaxations of forms, paths and saddles in the DFT code, 28 runs (145 to 147 atoms): 15 to 290 s each on one H100.", "r²SCAN single point, with a search for lower electronic states, in the DFT code, 17 runs (127 to 147 atoms): 33 to 63 s each on one H100.", "PBEsol stresses of the perfect crystal, for its lattice, in the DFT code (1 atoms): 5 s on 16 vCPUs (AMD EPYC).", "PBEsol single point, with a search for lower electronic states, in the DFT code, 11 runs (127 to 147 atoms): 25 to 36 s each on one H100.", "RPBE stresses of the perfect crystal, for its lattice, in the DFT code (1 atoms): 4 s on 16 vCPUs (AMD EPYC).", "RPBE single point, with a search for lower electronic states, in the DFT code, 11 runs (127 to 147 atoms): 19 to 29 s each on one H100.", "r²SCAN single point, with a search for lower electronic states, in the DFT code (146 atoms): 46 s on one H200.", "PBEsol single point, with a search for lower electronic states, in the DFT code (146 atoms): 37 s on one H200.", "RPBE single point, with a search for lower electronic states, in the DFT code (146 atoms): 33 s on one H200.", "r²SCAN relaxations of forms, paths and saddles in the DFT code, 7 runs (127 to 129 atoms): 613 to 1,036 s each on 8 vCPUs (AMD EPYC 9755).", "r²SCAN single point, with a search for lower electronic states, in the DFT code (128 atoms): 387 s on 16 vCPUs (AMD EPYC).", "PBEsol single point, with a search for lower electronic states, in the DFT code (128 atoms): 217 s on 16 vCPUs (AMD EPYC).", "RPBE single point, with a search for lower electronic states, in the DFT code (128 atoms): 160 s on 16 vCPUs (AMD EPYC)."]}